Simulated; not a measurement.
{"material": "P2₁3 ZrOS(110) on R3m BaTiO₃(11-20)", "family": "junctions of semiconductors and insulators", "design": {"substrate": "BaTiO3 R3m", "film": "ZrOS", "fit": 1}, "method": "One abrupt interface between two stoichiometric slabs in vacuum, at 0 K, with the film strained to the substrate. Indices are on the axes of each space group's standard setting. Each crystal was relaxed beforehand in r²SCAN+rVV10 in VASP. The learned potential PET-MAD ranked its faces and endings, and with D3 chose the arrangement, and but for magnetic metals and some other magnets set the film's thinning and inner displacements and each slab's far face, which DFT holds as they are. r²SCAN+rVV10 in our DFT code (PAW, 480 eV, dipole correction) relaxed up to 6 Å on each side of the interface, and the same atoms of each slab alone, for up to three pairs of endings. The values are those of the pair with the highest work of separation less the cost of its two cuts, which is the potential's less what the bare slabs gain in DFT. Band edges are those of the unstrained bulk crystals in HSE06, plus any spin–orbit shift from r²SCAN in VASP, lined up by the atoms' potentials in each slab's middle, and followed to the interface along any field there.", "check_against_measurements": {"summary": "The valence offsets were compared with published measurements on 103 pairs, whatever face was measured, and the conduction offsets on 40, many of them derived from measured gaps. They were 0.91 and 0.93 eV off (root mean square). Half of the valence offsets were within 0.38 eV, but 19 missed by over 1 eV, and the worst by 3.9 eV. Sorted afterwards, those with a face that is said to be made neutral by a partly filled plane, or with a warning of a field, did no better than predicting no change, and those with a gap of over 6 eV were about 1.2 eV off. The work and the dipole are unchecked. About a fifth of the library was added after this comparison: most of its magnets, ordered alloys and semimetals, every crystal of over 24 atoms, and those with Pr, Nd or a noble gas.", "properties": {"valence offset": {"bar": "missed, with a mean error in a change of 0.92 eV, against a bar of 0.35 and 1.76 for predicting no change", "least_change_taken_as_resolved": "0.95 eV"}, "conduction offset": {"bar": "missed, with a mean error in a change of 0.70 eV, against a bar of 0.35 and 1.42 for predicting no change", "least_change_taken_as_resolved": "0.95 eV"}}}, "warnings": ["Nothing tests how far the two crystals would react in time, or whether this interface could be grown. Other faces, endings or oxygen contents can give very different values."], "caution": "Some of these results are doubtful; see the notes after them.", "substrate": {"formula": "BaTiO3", "space_group": "R3m", "lattice_lengths_A": [5.654, 5.654, 6.944], "face": "(11-20)", "cells_in_the_ending": 1, "outer_planes_before_relaxing": "O, BaTiO at 1.4 Å, O₂ at 2.8 Å (the cut goes through a plane of O₂, and leaves it partly filled, with O)", "on_the_relaxed_bare_face": "each element's outermost atom lies at a depth of 0.0 Å for O, 1.0 Å for Ba and 1.2 Å for Ti", "hse06_gap_eV": 3.67, "r2scan_rvv10_gap_without_spin_orbit_coupling_eV": 2.6, "spin_orbit_coupling_included": true, "bare_ionisation_energy_eV": 7.01, "bare_electron_affinity_eV": 3.35}, "film": {"formula": "ZrOS", "space_group": "P2_13", "lattice_lengths_A": [5.708, 5.708, 5.708], "face": "(110)", "cells_in_the_ending": 1, "outer_planes_before_relaxing": "S, ZrOS at 0.7 Å, ZrO at 1.3 Å, ZrO at 2.0 Å", "on_the_relaxed_bare_face": "each element's outermost atom lies at a depth of 0.0 Å for S, 0.8 Å for O and 1.0 Å for Zr", "note": "The lattice lengths are the unstrained crystal's, and the bare levels the strained film's.", "hse06_gap_eV": 3.48, "r2scan_rvv10_gap_without_spin_orbit_coupling_eV": 2.82, "spin_orbit_coupling_included": true, "bare_ionisation_energy_eV": 7.03, "bare_electron_affinity_eV": 3.55}, "fit": "1 cell of ZrOS(110) on 2 of BaTiO₃(11-20), with [001] along [1-102], in 45.3 Å² and 130 atoms; the film is strained by −0.7% and −0.9% in the plane and +0.9% along its normal", "values": {"valence_offset_eV": 1.91, "conduction_offset_eV": 1.72, "work_of_separation_J_per_m2": 1.53, "shortest_distance_across_A": 2.09, "interface_dipole_eV": 1.93, "alignment": "staggered (type II), with the lower conduction edge in BaTiO₃ and the higher valence edge in ZrOS"}, "standard_errors": {}, "definitions": {"valence_offset_eV": "The film's valence edge less the substrate's.", "conduction_offset_eV": "The film's conduction edge less the substrate's.", "work_of_separation_J_per_m2": "The energy to part the interface into two relaxed slabs, with the film still strained.", "shortest_distance_across_A": "The shortest distance between an atom of the substrate and one of the film.", "interface_dipole_eV": "How far joining raises the film's levels against the substrate's, from where a common vacuum level puts them."}, "search": ["the learned potential PET-MAD, with D3's dispersion, relaxed 32 placings, and has a work of separation of 1.58 J/m² for this one", "BaTiO₃ ends, before relaxing and in one cell of its face, in O, BaTiO at 1.4 Å, O₂ at 2.8 Å (the cut goes through a plane of O₂, and leaves it partly filled, with O)", "ZrOS ends, before relaxing and in one cell of its face, in S, ZrOS at 0.7 Å, ZrO at 1.3 Å, ZrO at 2.0 Å", "ZrOS is chiral, and the search may have laid it in either hand"], "other_endings": [], "bonding": "shortest distance across 2.09 Å (Zr–O, the film's atom first); contacts within 1.17 times their covalent radii and 0.7 Å of both atoms' shortest: Zr–O 4.4 per nm² at 2.09–2.22 Å, O–Ba 2.2 per nm² at 2.61 Å, S–Ba 4.4 per nm² at 3.06–3.14 Å", "structure": {"cell_A": [[0.015, 5.664, 0.0], [-8.003, 0.0, 0.0], [0.0, 0.0, 53.76]], "symbols": "O Ba Ti O O O Ba Ti O O O Ba Ti O O O Ba Ti O O O Ba Ti O O O Ba Ti O O O Ba Ti O O O Ba Ti O O O Ba Ti O O O Ba Ti O O O Ba Ti O O O Ba Ti O O O Ba Ti O O O Ba Ti O O S Zr O S Zr O O Zr Zr O S S S Zr O S Zr O O Zr Zr O S S S Zr O S Zr O O Zr Zr O S S S Zr O S Zr O O Zr Zr O S S S Zr O S Zr O O Zr Zr O S S", "substrate_atoms": 70, "positions_from_the_learned_potential_A": [[-2.03, 4.23, 6.78], [-0.0, 5.64, 7.81], [-2.0, 3.03, 8.03], [-0.04, 2.67, 7.95], [-2.03, 4.16, 9.44], [-2.04, 1.24, 9.29], [0.0, 2.82, 10.81], [-1.94, 0.08, 10.75], [-0.06, 5.61, 10.75], [-2.04, 1.34, 12.17], [-2.03, 4.17, 12.21], [0.01, 5.66, 13.6], [-1.95, 2.89, 13.6], [-0.06, 2.77, 13.6], [-2.03, 4.17, 15.0], [-2.04, 1.34, 15.03], [0.0, 2.83, 16.43], [-1.96, 0.05, 16.43], [-0.05, 5.6, 16.43], [-2.04, 1.34, 17.82], [-2.03, 4.17, 17.86], [0.01, 5.66, 19.26], [-1.95, 2.89, 19.26], [-0.06, 2.77, 19.26], [-2.04, 4.15, 20.64], [-2.03, 1.33, 20.77], [-0.03, 2.81, 22.03], [-1.9, 0.04, 22.16], [-0.05, 5.56, 22.08], [-1.93, 1.17, 23.66], [-2.08, 4.12, 23.45], [-0.08, 5.47, 25.5], [-2.16, 2.87, 24.76], [-7.98, 2.83, 24.69], [-2.13, 3.94, 26.23], [-6.03, 4.23, 6.78], [-4.01, 5.64, 7.81], [-6.0, 3.03, 8.03], [-4.04, 2.67, 7.95], [-6.03, 4.16, 9.44], [-6.05, 1.24, 9.29], [-4.0, 2.82, 10.81], [-5.95, 0.08, 10.75], [-4.06, 5.61, 10.75], [-6.04, 1.34, 12.17], [-6.03, 4.17, 12.21], [-3.99, 5.66, 13.6], [-5.96, 2.89, 13.6], [-4.06, 2.77, 13.6], [-6.03, 4.17, 15.0], [-6.04, 1.34, 15.03], [-4.0, 2.83, 16.43], [-5.96, 0.05, 16.43], [-4.05, 5.6, 16.43], [-6.04, 1.34, 17.82], [-6.03, 4.17, 17.86], [-3.99, 5.66, 19.26], [-5.96, 2.89, 19.26], [-4.06, 2.77, 19.26], [-6.02, 4.17, 20.65], [-6.05, 1.34, 20.74], [-4.01, 2.81, 22.01], [-5.95, 0.05, 22.11], [-4.08, 5.63, 22.13], [-6.07, 1.21, 23.63], [-5.97, 4.15, 23.45], [-4.03, 5.53, 25.08], [-6.14, 2.86, 24.68], [-3.97, 2.57, 24.69], [-5.74, 3.8, 26.26], [-2.13, 5.23, 46.98], [-4.4, 5.63, 45.98], [-1.02, 2.32, 46.21], [-6.47, 4.39, 46.5], [-7.91, 0.82, 45.64], [-5.87, 1.48, 45.66], [-3.88, 4.02, 44.93], [-1.81, 3.58, 44.92], [-5.39, 2.84, 44.2], [-0.66, 5.19, 44.25], [-3.26, 1.35, 44.15], [-7.89, 2.28, 43.52], [-5.9, 5.15, 42.89], [-0.48, 5.64, 42.2], [-5.16, 2.36, 42.18], [-2.56, 4.17, 42.19], [-3.91, 0.79, 41.61], [-1.9, 1.29, 41.41], [-7.9, 4.12, 40.92], [-5.9, 3.63, 40.72], [-1.33, 2.83, 40.13], [-4.65, 5.18, 40.15], [-7.24, 1.34, 40.14], [-3.9, 2.28, 39.47], [-1.89, 5.12, 38.78], [-4.46, 5.66, 38.12], [-1.14, 2.35, 38.11], [-6.57, 4.17, 38.12], [-7.91, 0.79, 37.53], [-5.9, 1.29, 37.34], [-3.9, 4.12, 36.84], [-1.89, 3.63, 36.65], [-5.34, 2.83, 36.06], [-0.64, 5.18, 36.07], [-3.24, 1.34, 36.06], [-7.9, 2.28, 35.4], [-5.89, 5.12, 34.7], [-0.46, 5.66, 34.05], [-5.15, 2.35, 34.03], [-2.56, 4.17, 34.04], [-3.91, 0.79, 33.46], [-1.9, 1.29, 33.27], [-7.9, 4.12, 32.77], [-5.9, 3.63, 32.6], [-1.34, 2.83, 31.96], [-4.65, 5.19, 32.02], [-7.24, 1.34, 32.01], [-3.91, 2.3, 31.31], [-1.92, 5.11, 30.64], [-4.43, 0.01, 29.99], [-1.19, 2.36, 29.94], [-6.51, 4.13, 30.04], [-7.94, 0.74, 29.44], [-5.89, 1.18, 29.18], [-3.92, 4.27, 28.55], [-1.87, 3.66, 28.4], [-5.39, 2.89, 28.08], [-0.53, 5.09, 28.05], [-3.33, 1.44, 27.74], [-7.84, 2.18, 27.39]], "relaxed_positions_A": [[-2.03, 4.23, 6.78], [-0.0, 5.64, 7.81], [-2.0, 3.03, 8.03], [-0.04, 2.67, 7.95], [-2.03, 4.16, 9.44], [-2.04, 1.24, 9.29], [0.0, 2.82, 10.81], [-1.94, 0.08, 10.75], [-0.06, 5.61, 10.75], [-2.04, 1.34, 12.17], [-2.03, 4.17, 12.21], [0.01, 5.66, 13.6], [-1.95, 2.89, 13.6], [-0.06, 2.77, 13.6], [-2.03, 4.17, 15.0], [-2.04, 1.34, 15.03], [0.0, 2.83, 16.43], [-1.96, 0.05, 16.43], [-0.05, 5.6, 16.43], [-2.04, 1.34, 17.82], [-2.03, 4.17, 17.86], [0.01, 5.66, 19.26], [-1.95, 2.89, 19.26], [-0.06, 2.77, 19.26], [-2.04, 4.15, 20.63], [-2.03, 1.33, 20.75], [-0.03, 2.81, 22.03], [-1.9, 0.04, 22.15], [-0.05, 5.56, 22.06], [-1.93, 1.17, 23.65], [-2.09, 4.13, 23.43], [-0.08, 5.48, 25.49], [-2.15, 2.88, 24.75], [-7.98, 2.84, 24.67], [-2.13, 3.95, 26.21], [-6.03, 4.23, 6.78], [-4.01, 5.64, 7.81], [-6.0, 3.03, 8.03], [-4.04, 2.67, 7.95], [-6.03, 4.16, 9.44], [-6.05, 1.24, 9.29], [-4.0, 2.82, 10.81], [-5.95, 0.08, 10.75], [-4.06, 5.61, 10.75], [-6.04, 1.34, 12.17], [-6.03, 4.17, 12.21], [-3.99, 5.66, 13.6], [-5.96, 2.89, 13.6], [-4.06, 2.77, 13.6], [-6.03, 4.17, 15.0], [-6.04, 1.34, 15.03], [-4.0, 2.83, 16.43], [-5.96, 0.05, 16.43], [-4.05, 5.6, 16.43], [-6.04, 1.34, 17.82], [-6.03, 4.17, 17.86], [-3.99, 5.66, 19.26], [-5.96, 2.89, 19.26], [-4.06, 2.77, 19.26], [-6.02, 4.16, 20.64], [-6.05, 1.35, 20.73], [-4.01, 2.81, 22.01], [-5.95, 0.05, 22.11], [-4.08, 5.63, 22.11], [-6.07, 1.22, 23.62], [-5.97, 4.16, 23.45], [-4.03, 5.54, 25.08], [-6.14, 2.87, 24.68], [-3.97, 2.59, 24.67], [-5.73, 3.82, 26.25], [-2.12, 5.23, 46.98], [-4.39, 5.64, 45.97], [-1.01, 2.33, 46.21], [-6.46, 4.39, 46.5], [-7.9, 0.82, 45.64], [-5.86, 1.48, 45.66], [-3.88, 4.02, 44.93], [-1.81, 3.59, 44.92], [-5.39, 2.84, 44.19], [-0.65, 5.19, 44.25], [-3.25, 1.35, 44.15], [-7.88, 2.29, 43.51], [-5.89, 5.15, 42.89], [-0.47, 5.64, 42.2], [-5.15, 2.36, 42.17], [-2.55, 4.17, 42.18], [-3.9, 0.8, 41.6], [-1.89, 1.29, 41.41], [-7.9, 4.12, 40.92], [-5.89, 3.63, 40.72], [-1.33, 2.83, 40.13], [-4.64, 5.18, 40.14], [-7.23, 1.34, 40.14], [-3.89, 2.29, 39.47], [-1.88, 5.12, 38.77], [-4.45, 5.66, 38.12], [-1.14, 2.36, 38.1], [-6.56, 4.17, 38.11], [-7.9, 0.8, 37.53], [-5.89, 1.29, 37.34], [-3.9, 4.12, 36.84], [-1.89, 3.63, 36.64], [-5.33, 2.83, 36.05], [-0.64, 5.18, 36.07], [-3.23, 1.34, 36.06], [-7.89, 2.29, 35.4], [-5.88, 5.12, 34.7], [-0.45, 5.66, 34.04], [-5.14, 2.36, 34.03], [-2.56, 4.17, 34.04], [-3.9, 0.8, 33.45], [-1.89, 1.29, 33.26], [-7.9, 4.12, 32.77], [-5.89, 3.63, 32.6], [-1.33, 2.83, 31.95], [-4.64, 5.19, 32.01], [-7.23, 1.34, 32.0], [-3.9, 2.3, 31.3], [-1.91, 5.12, 30.64], [-4.42, 0.01, 30.0], [-1.17, 2.36, 29.93], [-6.51, 4.13, 30.04], [-7.92, 0.74, 29.42], [-5.87, 1.19, 29.19], [-3.9, 4.26, 28.56], [-1.86, 3.66, 28.4], [-5.38, 2.9, 28.09], [-0.53, 5.1, 28.03], [-3.32, 1.44, 27.71], [-7.8, 2.2, 27.38]], "largest_force_eV_per_A": 0.052}, "notes_on_the_results": {"warnings": ["BaTiO₃'s bare levels, and so the dipole, are those of its partly filled plane, and may be far from a real surface's. So may the line-up, where the crystals hardly bond."]}, "run_times": ["structure search with the learned potential PET-MAD and D3 (130 atoms): 278 s on 16 vCPUs (AMD EPYC).", "r²SCAN+rVV10 potentials and edges of a bulk crystal in our DFT code, 2 runs (5 to 12 atoms): 5 to 8 s each on 16 vCPUs (AMD EPYC, Intel Xeon).", "HSE06 band edges of a bulk crystal in our DFT code, 2 runs (5 to 12 atoms): 6 to 12 s each on 16 vCPUs (AMD EPYC).", "r²SCAN+rVV10 relaxation of a slab in our DFT code, 3 runs (60 to 130 atoms): 44 to 258 s each on 16 vCPUs (Intel Xeon).", "r²SCAN+rVV10 single point of a slab in our DFT code, 3 runs (60 to 130 atoms): 55 to 154 s each on 16 vCPUs (Intel Xeon)."]}